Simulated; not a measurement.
{"formula": "Y3Sc3IrSi2", "space_group": "P-62m", "property": "plasma frequency and Fermi velocity", "method": {"name": "r²SCAN", "program": "The DFT code and BoltzTraP2 26.3.1", "known_error": "In our tests on 28 metals, its plasma frequencies missed the measured ones by 13% in the median and were mostly too high, most of all in the magnets Fe and FeSn, at 1.7 and 2.6 times the measured."}, "notes": ["BoltzTraP2 interpolated the bands from 240 irreducible k-points. The sums over the Fermi surface are at 300 K, without spin–orbit coupling. The plasma frequency is Drude's, unscreened. All electrons are taken to have one mean free path λ, which isn't calculated. Correlations that make electrons heavier are left out.", "These are the figures of the magnetic order that is given, and can change much with that order."], "caution": "The crystal's structure or ground state is in some doubt; see the notes after the results.", "values": {"plasma_frequency_eV": 1.8, "rms_fermi_velocity_1e5_m_per_s": 2.02, "resistivity_times_mean_free_path_1e-16_ohm_m2": 34.2, "lowest_plasma_frequency_eV": 1.56, "highest_plasma_frequency_eV": 2.21, "resistivity_times_mean_free_path_along_best_axis_1e-16_ohm_m2": 23.7, "resistivity_times_mean_free_path_along_worst_axis_1e-16_ohm_m2": 43.9, "spin_polarisation_of_current_percent": 31}, "structure": {"cell": {"a": 7.475, "c": 4.204}, "sites": [["Y", "3f", 0.4118, 0, 0], ["Sc", "3g", 0.7584, 0, 0.5], ["Ir", "1a", 0, 0, 0], ["Si", "2d", "1/3", "2/3", 0.5]], "relaxed_in": "r²SCAN", "starting_structure": "a guess, made by putting other elements into another crystal's structure, and relaxing or resizing it with learned potentials"}, "ground_state": {"method": "r²SCAN", "program": "dft", "energy_above_hull_meV_per_atom": 0, "magnetic_order": "ferromagnetic"}, "notes_on_the_results": {"notes": ["The plasma frequency is 1.56 eV in the ab plane and 2.21 along c, with a root mean square of 1.80.", "The resistivity times λ is 43.9 × 10⁻¹⁶ Ω m² in the ab plane and 23.7 along c, with a harmonic mean of 34.2.", "The mean plasma frequency is 1.46 eV for the majority spin and 1.06 eV for the minority spin, which add in squares. In these sums the two spins have 0.61 and 0.08 states per eV and atom, with root-mean-square velocities of 1.74 and 3.47 × 10⁵ m/s. With one relaxation time, the current's spin polarisation is 31%, in favour of the majority spin.", "The remaining notes are on the crystal's structure and ground state.", "DFT often gives a metal weak moments that the real one lacks, so this one's may not be real."]}, "run_times": {"this_property": ["r²SCAN single point with band energies, 5 runs (9 atoms, 588 k-points, spin-polarised): from 25 s (bands at 48 k-points) to 47 s (bands at 240 k-points) on 16 vCPUs (AMD EPYC), summing to 3.4 min.", "BoltzTraP2, band interpolation and Boltzmann transport, 3 runs (9 atoms, 13 bands): from 5 s (48 irreducible k-points) to 6 s (240 irreducible k-points) on 4 vCPUs (Intel Xeon), summing to 17 s.", "Together these used 56 vCPU-minutes."]}}